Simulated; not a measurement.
{"formula": "RaReF6", "space_group": "R-3m", "property": "magnetic ordering temperature, exchange couplings and magnons", "method": {"name": "r²SCAN fit to collinear orders' energies, with a classical Monte Carlo", "program": "The DFT code and UppASD 6.0.2", "known_error": "On insulators in our tests, it came within a quarter of the measured ordering temperature for 8 of 17, and was mostly too high."}, "notes": ["These values belong to the calculated collinear order, which may well not be the real one, and another order would have others.", "The couplings are from the energies of collinear orders, with the relaxed crystal held. 16 runs were made, in cells of up to 32 atoms. The k-meshes have 20 to 50 points.", "The Curie–Weiss temperature is much rougher than an ordering temperature, and can have the wrong sign where couplings compete.", "A coupling's neighbours are the number of such pairs that an atom of its first site has, on average.", "With the same couplings, quantum spins S would have mean-field and Curie–Weiss temperatures (S + 1)/S times as large as these classical ones.", "The values leave out spin–orbit coupling.", "The remaining notes are on the crystal's structure and ground state.", "Nearly all the compounds of Ra from which the hull is built are copies of like elements' compounds, so a missing competing phase is likelier than usual.", "With spin–orbit coupling a gap in r²SCAN is usually too narrow, so it needn't be nearer the real one than the gap without.", "The magnetic orders were compared without spin–orbit coupling, which is strong on Re, and can change which is lowest.", "r²SCAN can choose the wrong magnetic order, or give one to a crystal that really has none."], "caution": "The crystal's structure or ground state is in some doubt; see the notes after the results.", "structure": {"cell": {"a": 7.617, "c": 7.519}, "sites": [["Ra", "3a", 0, 0, 0], ["Re", "3b", 0, 0, 0.5], ["F", "18h", 0.1163, 0.8837, 0.6624]], "relaxed_in": "r²SCAN", "starting_structure": "a guess, made by putting other elements into another crystal's structure, with its cell estimated from like compounds, by learned potentials and a fit to DFT's volumes"}, "values": {"curie_temperature_K": 0.38, "mean_field_temperature_K": 0.6, "curie_weiss_temperature_K": 0.6, "model_keeps_the_order": true, "magnon_bandwidth_meV": 0.2, "spin_wave_stiffness_meV_Å2": 0.28, "exchange_stiffness_pJ_per_m": 0.0, "mean_spins_with_what_they_induce_μB": {"Re": 3.0}, "chief_couplings": [{"pair": "Re–Re", "distance_Å": 5.06, "neighbours": 6, "J_meV": 0.03}, {"pair": "Re–Re", "distance_Å": 6.67, "neighbours": 6, "J_meV": 0.0}, {"pair": "Re–Re", "distance_Å": 7.52, "neighbours": 2, "J_meV": -0.01}, {"pair": "Re–Re", "distance_Å": 7.62, "neighbours": 6, "J_meV": 0.0}, {"pair": "Re–Re", "distance_Å": 9.15, "neighbours": 6, "J_meV": 0.0}]}, "ground_state": {"method": "r²SCAN", "program": "dft", "energy_above_hull_meV_per_atom": 0, "magnetic_order": "ferromagnetic", "kind_of_order_is_decided_in_this_method": false}, "notes_on_the_results": {"notes": ["They are fitted to E = −Σ J e·e over pairs of unit vectors, so a positive J favours parallel spins. There are 5 couplings, out to 9.1 Å, which take in those of longer bonds. The fit misses the energies by 0.00 meV per spin, where those energies span 0.15 meV per spin.", "All of one atom's couplings add up to: Re +0.15 meV.", "In the model this order is stable against every small turn, so no spiral, canting or other order lies lower.", "The magnons are from linear spin-wave theory without anisotropy. Their stiffness is the geometric mean of three principal values that run from 0.13 to 0.41 meV Å².", "The remaining notes are on the crystal's structure and ground state.", "The magnetic order is undecided, since the lowest states are too close to rank with confidence.", "The gap depends on the order: in r²SCAN and on the same k-points, another state, with opposed spins and no net moment, has a gap that is 0.08 eV wider.", "Without a U, the gap in r²SCAN of a compound with moments on an open d shell can be several times too narrow."]}, "run_times": {"this_property": ["r²SCAN single point, 8 runs (spin-polarised): from 28 s (16 atoms, 50 k-points) to 76 s (32 atoms, 25 k-points) on 4 vCPUs (Intel Xeon), summing to 6.3 min.", "r²SCAN single point, 8 runs (32 atoms, spin-polarised): from 33 s (24 k-points) to 49 s (3×3×3 k-mesh) on 16 vCPUs (Intel Xeon), summing to 5.1 min.", "UppASD, classical Heisenberg Monte Carlo temperature scan with the model's ground state and spin waves (1 spin and 13 couplings per cell, supercells of some thousands of spins): 28 s on 16 vCPUs (AMD EPYC).", "Together these used 1.9 vCPU-hours."]}}